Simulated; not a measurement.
{"title": "Al dissolved in NbB₂", "series": ["Al in conducting borides, oxides and phosphides, between the sites", "Al in conducting borides, oxides and phosphides, on a metal's site", "Al in conducting borides, oxides and phosphides, on a non-metal's site", "Guests in NbB₂, between the sites", "Guests in NbB₂, on the B site", "Guests in NbB₂, on the Nb site"], "method": "Plane-wave PAW DFT in our DFT code, in a neutral periodic cell of the ideal crystal, of fixed size, at 0 K, with no zero-point energy or spin–orbit coupling. The learned potential PET-OMat-S 1.0 proposed starting structures, and gives none of the values. r²SCAN relaxed them with quicker settings: a 2×2×2 k-mesh, a smearing of 0.2 eV, coarser grids, larger cores for a host's late metals, and plane waves that fade out around 390 eV. r²SCAN's energies are single points at those structures, on a 6×6×5 mesh (interpolated from a coarser one) with that cutoff at 390 eV and a search for lower electronic and magnetic states, and are extrapolated from a smearing of 0.1 eV to none. PBEsol, RPBE and optB86b-vdW gave single points on the coarse mesh, with spin only where r²SCAN has moments and with those structures stretched to each one's own lattice, and take r²SCAN's correction for the mesh.", "definitions": "A solution energy is that of putting one guest atom in the crystal, and is positive where that costs energy. The guest comes from face-centred cubic Al. A removed host atom joins its own pure element (body-centred cubic Nb; α-rhombohedral B), so energies for different sites aren't for one equilibrium. A relaxation volume is by how much the defect would swell the crystal at a fixed shape (which the bulk modulus also assumes), from the cell's pressure. The strain energy is roughly what that swelling would take off the solution energy, and hasn't been taken off.", "known_errors": "These solution energies haven't been checked against measurements. In tests, a final mesh 1.6 times as dense moved 9 solution energies by 0.03 eV on average (0.9% of their size, and 0.06 eV at most). Cells of twice the size moved 15 solution energies by 0.05 eV on average (1.4% of their size, and 0.19 eV at most). VASP in our DFT code's place moved 9 solution energies by 0.01 eV on average (0.3% of their size, and 0.03 eV at most).", "host": {"name": "NbB₂", "structure": "AlB₂ type", "space_group": "P6/mmm (191)", "r²SCAN lattice constants, Å": [3.102, 3.102, 3.324], "r²SCAN bulk modulus, GPa": 297, "supercell": "192 sites, at least 12.41 Å from their images", "formation energy, eV per atom": {"r²SCAN": -0.75, "PBEsol": -0.79, "RPBE": -0.71, "optB86b-vdW": -0.74}, "r²SCAN mean Bader charges, e": {"Nb": 1.42, "B": -0.71}}, "sites": {"on the Nb site": {"solution energy, eV": {"against pure Nb": {"r²SCAN": 2.32, "PBEsol": 2.38, "RPBE": 2.26, "optB86b-vdW": 2.29}}, "agreement": "r²SCAN, PBEsol, RPBE and optB86b-vdW put it from 2.26 to 2.38 eV, a spread of 5% of r²SCAN's value.", "in r²SCAN": {"guest's nearest atoms' distances, Å": {"B": [2.41, 2.41, 2.41, 2.41, 2.41, 2.41, 2.41, 2.41, 2.41, 2.41, 2.41, 2.41], "Nb": [3.1, 3.1, 3.1, 3.1, 3.1, 3.1]}, "guest's Bader charge, e": 2.44, "guest's Bader volume, Å³": 4.0, "guest's moment, μB": 0.0, "relaxation volume, Å³": -2.4, "those distances in the perfect crystal, Å": {"B": [2.44, 2.44, 2.44, 2.44, 2.44, 2.44, 2.44, 2.44, 2.44, 2.44, 2.44, 2.44], "Nb": [3.1, 3.1, 3.1, 3.1, 3.1, 3.1]}, "guest's distance from the site, Å": 0.0, "largest move of a host atom, Å": 0.04, "strain energy of the fixed cell, eV": 0.0, "atoms around the guest (x y z from it, Å)": "B 0.00 -1.77 1.64; B 0.00 -1.77 -1.64; B 0.00 1.77 -1.64; B 0.00 1.77 1.64; B 1.53 -0.88 -1.64; B 1.53 -0.88 1.64; B -1.53 -0.88 1.64; B -1.53 -0.88 -1.64; B -1.53 0.88 -1.64; B 1.53 0.88 -1.64; B 1.53 0.88 1.64; B -1.53 0.88 1.64; Nb -3.10 0.00 0.00; Nb 3.10 0.00 0.00; Nb -1.55 -2.68 0.00; Nb 1.55 -2.68 0.00; Nb -1.55 2.68 0.00; Nb 1.55 2.68 0.00; Nb 0.00 0.00 -3.37; Nb 0.00 0.00 3.37"}}, "on the B site": {"solution energy, eV": {"against pure B": {"r²SCAN": 3.67, "PBEsol": 3.83, "RPBE": 3.65, "optB86b-vdW": 3.65}}, "agreement": "r²SCAN, PBEsol, RPBE and optB86b-vdW put it from 3.65 to 3.83 eV, a spread of 5% of r²SCAN's value.", "in r²SCAN": {"guest's nearest atoms' distances, Å": {"B": [1.98, 1.98, 1.99], "Nb": [2.54, 2.54, 2.54, 2.54, 2.54, 2.54]}, "guest's Bader charge, e": 1.96, "guest's Bader volume, Å³": 4.4, "guest's moment, μB": 0.0, "relaxation volume, Å³": 10.6, "those distances in the perfect crystal, Å": {"B": [1.79, 1.79, 1.79]}, "guest's distance from the site, Å": 0.0, "largest move of a host atom, Å": 0.2, "strain energy of the fixed cell, eV": 0.06, "atoms around the guest (x y z from it, Å)": "B 1.72 0.99 0.00; B -1.72 0.99 0.00; B 0.00 -1.99 0.00; Nb -1.61 -0.93 1.73; Nb 1.61 -0.93 1.73; Nb -1.61 -0.93 -1.73; Nb 0.00 1.86 1.72; Nb 1.61 -0.93 -1.73; Nb 0.00 1.86 -1.73; B 1.57 -2.72 0.00; B -1.57 -2.72 0.00; B 3.14 0.00 0.00; B -3.14 0.00 0.00; B 1.57 2.72 0.00; B -1.57 2.72 0.00; B 0.00 0.00 3.32; B 0.00 0.00 -3.32"}}, "added, as an interstitial": {"solution energy, eV": {"r²SCAN": 7.97, "PBEsol": 8.21, "RPBE": 7.78, "optB86b-vdW": 7.84}, "agreement": "r²SCAN, PBEsol, RPBE and optB86b-vdW put it from 7.78 to 8.21 eV, a spread of 5% of r²SCAN's value.", "in r²SCAN": {"form": "The guest is on a site of B, 0.09 Å from its centre. Empty or shared site: B (1.7 Å from the guest). An atom of B (2.0 Å from the guest) lies off the sites, 1.57 Å from an atom of B. An atom of B (2.0 Å from the guest) lies off the sites, 1.57 Å from an atom of B.", "guest's nearest atoms' distances, Å": {"B": [2.0, 2.0, 2.0, 2.0], "Nb": [2.6, 2.6]}, "guest's moment, μB": 0.0, "relaxation volume, Å³": 21.0, "atoms around the guest (x y z from it, Å)": "B 1.69 1.07 0.00; B -1.69 1.07 0.00; B 0.00 -1.84 -0.78; B 0.00 -1.84 0.78; Nb 0.00 1.95 -1.71; Nb 0.00 1.95 1.71; Nb -1.64 -0.79 -1.89; Nb 1.64 -0.79 -1.89; Nb -1.64 -0.79 1.89; Nb 1.64 -0.79 1.89; B -1.44 -2.55 0.00; B 1.44 -2.55 0.00; B 3.12 0.09 0.00; B -3.12 0.09 0.00; B -1.57 2.81 0.00; B 1.57 2.81 0.00; B 0.00 0.11 -3.37; B 0.00 0.11 3.37; B 3.05 -1.69 0.00; B -3.05 -1.69 0.00", "strain energy of the fixed cell, eV": 0.23}}}, "notes_on_the_results": {"doubts": ["In r²SCAN this ideal crystal would gain by forming vacancies at any chemical potentials, so a real one probably differs from it, and nothing is given for an equilibrium."]}, "run_times": ["r²SCAN relaxation of the perfect supercell, in our DFT code (192 atoms): 84 s on 16 vCPUs (AMD EPYC).", "r²SCAN single points at the full cutoff, on the fine mesh with a search for lower electronic states, and on the coarse mesh, in our DFT code, 3 runs (192 atoms): 821 to 1,278 s each on 16 vCPUs (AMD EPYC, Intel Xeon).", "single points in PBEsol, RPBE, optB86b-vdW, in our DFT code, 3 runs (192 atoms): 158 to 306 s each on 8 vCPUs (AMD EPYC, Intel Xeon).", "relaxations of a reference crystal or molecule in each functional, in our DFT code, 8 runs (1 to 36 atoms): 5 to 49 s each on 8 vCPUs (AMD EPYC, Intel Xeon).", "a search for single sites' forms with the learned potential PET-OMat-S 1.0, which only proposes structures, 2 runs (192 atoms): 115 to 148 s each on 4 vCPUs (AMD EPYC).", "r²SCAN relaxations of one site, in our DFT code, 2 runs (192 atoms): 105 to 108 s each on 8 vCPUs (AMD EPYC).", "a search for forms and paths with the learned potential PET-OMat-S 1.0, which only proposes structures (193 atoms): 5,419 s on 8 vCPUs (AMD EPYC).", "a stretch of the search for the lowest path, which is many r²SCAN relaxations and elastic bands, in our DFT code, 21 runs (193 atoms): 1,825 to 4,437 s each on 16 vCPUs (AMD EPYC, Intel Xeon).", "a search for forms and paths with the learned potential PET-MAD-S 1.6, which only proposes structures (193 atoms): 4,449 s on 8 vCPUs (Intel Xeon).", "a stretch of the search for the lowest path, which is many r²SCAN relaxations and elastic bands, in our DFT code (193 atoms): 358 s on one H100.", "r²SCAN single points at the full cutoff, on the fine mesh with a search for lower electronic states, and on the coarse mesh, in our DFT code, 6 runs (193 atoms): 34 to 42 s each on one H100.", "single points in PBEsol, RPBE, optB86b-vdW, in our DFT code (193 atoms): 48 s on one H100.", "single points in HSE06, in our DFT code (193 atoms): 56 s on one H100."]}